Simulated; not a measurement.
{"formula": "Ba5Pd2Bi", "space_group": "I4/mcm", "property": "magnetic ground state among collinear orders", "method": {"name": "r²SCAN", "program": "dft", "known_error": "On metals with no moment on V to Ni or in an f shell in our tests, it told rightly whether a magnet has a net moment or is an antiferromagnet in 4 of 7, gave moments to 7 of 18 that have no magnetic order, and made weak magnets' moments several times too large. Its competing phases and elements may have used any of our builds. Put on one zero, their energies agreed within 0.13 meV per atom in nine of ten, but about one magnetic run in fifty ended in another state."}, "notes": ["The moments are spins alone, and a site's is that within a sphere whose radius is about 0.4 of its atom's shortest bond.", "A label such as Ba1 counts that element's sites, in the structure's order.", "The values with spin–orbit coupling rest on a further run, with no atom moved and the spins started along c. All the others leave it out.", "The polarisation is averaged over about 0.1 eV."], "caution": "Some of these results are doubtful; see the notes after them.", "structure": {"cell": {"a": 8.846, "c": 15.628}, "sites": [["Ba", "4c", 0, 0, 0], ["Ba", "16l", 0.1651, 0.6651, 0.1362], ["Pd", "8h", 0.3756, 0.8756, 0], ["Bi", "4a", 0, 0, 0.25]], "relaxed_in": "r²SCAN", "starting_structure": "a guess, made by putting other elements into another crystal's structure, and relaxing or resizing it with learned potentials"}, "values": {"magnetic_order": "ferromagnetic", "kind_of_order_is_decided_in_this_method": false, "net_moment_μB_per_formula_unit": 0.36, "magnetisation_T": 0.014, "site_moments_μB": {"Ba1": -0.03}, "spin_polarisation_at_fermi_level_percent": 5, "with_spin_orbit": {"net_spin_moment_μB_per_formula_unit": 0.49}, "without_it_on_the_same_k_points": {"net_spin_moment_μB_per_formula_unit": 0.47}, "list_of_orders": [{"order": "parallel spins", "energy_meV_per_magnetic_atom": 0}, {"order": "no moments", "energy_meV_per_magnetic_atom": 9.4}]}, "ground_state": {"method": "r²SCAN", "program": "dft", "energy_above_hull_meV_per_atom": 37}, "notes_on_the_results": {"notes": ["By their coarse meshes of k-points, the list's energies can be several meV off.", "The magnetic order is undecided, since a rougher run with opposed spins, which are slight within the atomic spheres, ended near or below parallel spins and wasn't followed up. The values are for the lowest of the other states. DFT often gives a metal weak moments that the real one lacks, so this one's may not be real.", "No state is clearly lower than this one, of those found from seven collinear starts. The list's distances and energies, per Ba or Bi atom, are from rougher runs with fewer k-points, on the structure relaxed from parallel spins. With the two compared states relaxed and with the full k-points, the best other state lies 9.2 meV per Ba or Bi atom higher. One rougher run, whose opposed spins are slight within the atomic spheres, ended 2.4 meV per Ba or Bi atom above parallel spins, and isn't counted among the other states. So parallel spins may lead by less or not at all."]}}